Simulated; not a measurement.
{"material": "P2₁/m Ir₄Si₅(001) on P4/nmm BaHfN₂(001)", "family": "metals on semiconductors and insulators", "design": {"substrate": "BaHfN2", "film": "Ir4Si5", "fit": 1}, "method": "One abrupt interface between two stoichiometric slabs in vacuum, at 0 K, with the film strained to the substrate. Indices are on the axes of each space group's standard setting. Each crystal was relaxed beforehand in r²SCAN+rVV10 in VASP. The learned potential PET-MAD ranked its faces and endings, and with D3 chose the arrangement, and but for magnetic metals and some other magnets set the film's thinning and inner displacements and each slab's far face, which DFT holds as they are. r²SCAN+rVV10 in our DFT code (PAW, 480 eV, dipole correction) relaxed up to 6 Å on each side of the interface, and the same atoms of each slab alone, for up to three pairs of endings. The values are those of the pair with the highest work of separation less the cost of its two cuts, which is the potential's less what the bare slabs gain in DFT. Band edges are those of the unstrained bulk crystals in HSE06, plus any spin–orbit shift from r²SCAN in VASP, lined up by the atoms' potentials in each slab's middle, and followed to the interface along any field there.", "check_against_measurements": {"summary": "The barriers were compared with published measurements on 249 pairs, whatever face was measured and with a pair's two barriers related by its measured gap, and were 0.45 eV off for electrons and 0.53 for holes (root mean square), with the largest misses on wide gaps. Their differences between two substrates under one metal beat predicting none, though for electrons only narrowly without the gaps of over 5 eV, but those between two metals on one substrate didn't: they were 0.44 eV off against 0.38, though 70% of those measured at 0.2 eV or more had the right sign. The works were compared with those of 62 pairs, mostly from liquid drops on ceramics or glass and then raised by 28% (the median by which the solid metals' calculated surface energies exceed their liquids' measured surface tensions), and were 0.76 J/m² too high on average, most of all on nitrides, SiC and diamond, and their differences were worse than predicting none (1.04 against 0.54 J/m²). The dipole is unchecked. Where two metals' barriers were calculated to differ by 0.65 eV or more, the measured difference was typically a third of that, so a ranking of metals is the calculation's, and may not hold in real contacts. The 25 electron barriers that were calculated at 0.6 eV or less, with 1.5 eV or more for holes, were 0.5 eV too low on average. About a fifth of the library was added after this comparison: most of its magnets, ordered alloys and semimetals, every crystal of over 24 atoms, and those with Pr, Nd or a noble gas. Eleven electron barriers with those metals, seven of them Cr's, were then 0.77 eV off, or 0.43 without Cr on BN, which was 2.2 eV too low. Three more were stopped unfinished.", "properties": {"electron barrier": {"bar": "missed, with an error in a change of substrate of 0.63 eV, against a bar of 0.40 and 1.31 for predicting no change", "least_change_taken_as_resolved": "0.65 eV"}, "hole barrier": {"bar": "missed, with an error in a change of substrate of 0.80 eV, against a bar of 0.40 and 1.71 for predicting no change", "least_change_taken_as_resolved": "0.8 eV"}}, "failed": {"a barrier's change between two metals on one substrate": "an error of 0.44 eV, against a bar of 0.40 and 0.38 for predicting no change", "work of separation": "an error in a change of 1.04 J/m², against a bar of 0.45 and 0.54 for predicting no change"}}, "known_limit": "Against measurements of liquid metals on crystals with a gap, this method's works of separation did worse than predicting no change. They are those of ideal, clean faces, and can be many times the measured ones, above all on diamond, SiC and nitrides.", "warnings": ["Nothing tests how far the two crystals would react in time, or whether this interface could be grown. Other faces, endings or oxygen contents can give very different values."], "caution": "Some of these results are doubtful; see the notes after them.", "substrate": {"formula": "BaHfN2", "space_group": "P4/nmm", "lattice_lengths_A": [4.123, 4.123, 8.356], "face": "(001)", "cells_in_the_ending": 1, "outer_planes_before_relaxing": "BaN, Hf at 2.2 Å, N₂ at 2.9 Å", "on_the_relaxed_bare_face": "each element's outermost atom lies at a depth of 0.0 Å for Ba, 0.3 Å for N and 2.2 Å for Hf", "hse06_gap_eV": 2.14, "r2scan_rvv10_gap_without_spin_orbit_coupling_eV": 1.6, "spin_orbit_coupling_included": true, "bare_ionisation_energy_eV": 2.56, "bare_electron_affinity_eV": 0.42}, "film": {"formula": "Ir4Si5", "space_group": "P2_1/m", "lattice_lengths_A": [5.893, 3.611, 12.346], "face": "(001)", "cells_in_the_ending": 1, "outer_planes_before_relaxing": "Si, Ir at 0.3 Å, Ir at 1.5 Å, Si at 1.9 Å", "on_the_relaxed_bare_face": "each element's outermost atom lies at a depth of 0.0 Å for Si and 0.5 Å for Ir", "note": "The lattice lengths are the unstrained crystal's, and the bare levels the strained film's.", "bare_work_function_eV": 4.68}, "fit": "5 cells of Ir₄Si₅(001) on 6 of BaHfN₂(001), with [100] along [110], in 102.0 Å² and 234 atoms; the film is strained by −1.1% and −3.1% in the plane and +1.3% along its normal", "values": {"electron_barrier_eV": 0.13, "hole_barrier_eV": 2.01, "work_of_separation_J_per_m2": 1.9, "shortest_distance_across_A": 1.77, "interface_dipole_eV": 4.13}, "standard_errors": {"electron_barrier_eV": 0.2, "hole_barrier_eV": 0.2, "interface_dipole_eV": 0.2}, "definitions": {"electron_barrier_eV": "The substrate's conduction edge less the Fermi level.", "hole_barrier_eV": "The Fermi level less the substrate's valence edge.", "work_of_separation_J_per_m2": "The energy to part the interface into two relaxed slabs, with the film still strained.", "shortest_distance_across_A": "The shortest distance between an atom of the substrate and one of the film.", "interface_dipole_eV": "How far joining raises the film's levels against the substrate's, from where a common vacuum level puts them.", "standard_errors": "Rough allowances for tied endings, a field in a slab, charge in r²SCAN's bands or a semimetal's gap on the k-mesh. They aren't statistical, and leave out the method's own error."}, "search": ["the learned potential PET-MAD, with D3's dispersion, relaxed 30 placings of 3 pairs of endings, and has a work of separation of 2.05 J/m² for this one", "BaHfN₂ ends, before relaxing and in one cell of its face, in BaN, Hf at 2.2 Å, N₂ at 2.9 Å", "Ir₄Si₅ ends, before relaxing and in one cell of its face, in Si, Ir at 0.3 Å, Ir at 1.5 Å, Si at 1.9 Å"], "other_endings": ["in the same DFT with Ir₄Si₅ ending in Si, Si at 1.0 Å, Ir₂ at 1.6 Å, Si at 2.7 Å, which ranks 0.49 J/m² behind: electron barrier 0.67 eV, hole barrier 1.47 eV, dipole +3.64 eV and work of separation 1.40 J/m², with a bare work function of 4.73 eV for Ir₄Si₅ and Si–N nearest across (its joined cell's furthest atom, of Si, moved 0.72 Å; less sure, for a field in a slab and an unsettled relaxation)", "in the same DFT with Ir₄Si₅ ending in Ir, Si at 0.3 Å, Si at 1.1 Å, Si at 2.1 Å, which ranks 0.83 J/m² behind: electron barrier 0.90 eV, hole barrier 1.24 eV, dipole +3.68 eV and work of separation 1.14 J/m², with a bare work function of 5.00 eV for Ir₄Si₅ and Si–N nearest across (its joined cell's furthest atom, of Ir, moved 1.23 Å; less sure, for a rearranged joined cell)"], "bonding": "shortest distance across 1.77 Å (Si–N, the film's atom first); contacts within 1.17 times their covalent radii and 0.7 Å of both atoms' shortest: Si–N 3.9 per nm² at 1.77–1.80 Å, Ir–N 2.0 per nm² at 2.38 Å, Ir–Ba 5.9 per nm² at 2.85–3.65 Å, Si–Ba 5.9 per nm² at 3.22–3.70 Å", "structure": {"cell_A": [[4.123, 4.123, 0.0], [-12.368, 12.368, 0.0], [0.0, 0.0, 50.4]], "symbols": "Ba N Hf N N Hf N Ba Ba N Hf N N Hf N Ba Ba N Hf N N Hf N Ba Ba N Hf N N Hf N Ba Ba N Hf N N Hf N Ba Ba N Hf N N Hf N Ba Ba N Hf N N Hf N Ba Ba N Hf N N Hf N Ba Ba N Hf N N Hf N Ba Ba N Hf N N Hf N Ba Ba N Hf N N Hf N Ba Ba N Hf N N Hf N Ba Ba N Hf N N Hf N Ba Ba N Hf N N Hf N Ba Ba N Hf N N Hf N Ba Ba N Hf N N Hf N Ba Ba N Hf N N Hf N Ba Ba N Hf N N Hf N Ba Si Si Ir Ir Si Si Ir Ir Si Si Ir Ir Si Si Si Ir Ir Si Si Si Ir Ir Si Si Ir Ir Si Si Ir Ir Si Si Si Ir Ir Si Si Si Ir Ir Si Si Ir Ir Si Si Ir Ir Si Si Si Ir Ir Si Si Si Ir Ir Si Si Ir Ir Si Si Ir Ir Si Si Si Ir Ir Si Si Si Ir Ir Si Si Ir Ir Si Si Ir Ir Si Si Si Ir Ir Si", "substrate_atoms": 144, "positions_from_the_learned_potential_A": [[-8.24, 10.3, 7.25], [-6.19, 8.24, 7.6], [-6.18, 8.24, 9.56], [-4.12, 12.37, 10.28], [-6.18, 10.3, 10.29], [-8.24, 10.31, 11.0], [-8.25, 10.31, 12.97], [-6.18, 8.25, 13.19], [-8.25, 10.31, 15.72], [-6.18, 8.25, 15.94], [-6.18, 8.25, 17.92], [-8.25, 8.25, 18.64], [-6.18, 10.31, 18.64], [-8.25, 10.31, 19.35], [-8.25, 10.31, 21.33], [-6.18, 8.25, 21.55], [-8.25, 10.31, 24.08], [-6.18, 8.25, 24.3], [-6.22, 8.21, 26.27], [-8.24, 8.27, 27.12], [-6.19, 10.32, 26.86], [-8.14, 10.39, 27.72], [-8.02, 10.4, 29.73], [-6.35, 8.0, 29.98], [-8.24, 14.43, 7.25], [-6.19, 12.36, 7.6], [-6.18, 12.37, 9.56], [-8.25, 12.37, 10.28], [-6.18, 14.43, 10.29], [-8.24, 14.43, 11.0], [-8.25, 14.43, 12.97], [-6.18, 12.37, 13.19], [-8.25, 14.43, 15.72], [-6.18, 12.37, 15.94], [-6.18, 12.37, 17.92], [-8.25, 12.37, 18.64], [-10.31, 10.31, 18.64], [-8.25, 14.43, 19.35], [-8.25, 14.43, 21.33], [-6.18, 12.37, 21.55], [-8.25, 14.43, 24.08], [-6.18, 12.37, 24.3], [-6.13, 12.41, 26.26], [-8.17, 12.44, 27.02], [-10.22, 10.37, 27.02], [-8.16, 14.51, 27.7], [-8.11, 14.56, 29.69], [-5.94, 12.56, 29.69], [-4.12, 6.18, 7.25], [-2.07, 4.12, 7.6], [-2.06, 4.12, 9.56], [0.0, 8.24, 10.28], [-2.06, 6.18, 10.29], [-4.12, 6.18, 11.0], [-4.12, 6.18, 12.97], [-2.06, 4.12, 13.19], [-4.12, 6.18, 15.72], [-2.06, 4.12, 15.94], [-2.06, 4.12, 17.92], [-0.0, 8.25, 18.64], [-2.06, 6.18, 18.64], [-4.12, 6.18, 19.35], [-4.12, 6.18, 21.33], [-2.06, 4.12, 21.55], [-4.12, 6.18, 24.08], [-2.06, 4.12, 24.3], [-2.1, 4.09, 26.27], [-0.07, 8.17, 27.01], [-2.15, 6.12, 27.07], [-4.24, 6.09, 27.7], [-4.4, 5.98, 29.7], [-2.36, 3.94, 29.94], [-4.12, 10.3, 7.25], [-2.07, 8.24, 7.6], [-2.06, 8.24, 9.56], [-4.12, 8.24, 10.28], [-2.06, 10.3, 10.29], [-4.12, 10.31, 11.0], [-4.12, 10.31, 12.97], [-2.06, 8.25, 13.19], [-4.12, 10.31, 15.72], [-2.06, 8.25, 15.94], [-2.06, 8.25, 17.92], [-4.12, 8.25, 18.64], [-6.18, 6.18, 18.64], [-4.12, 10.31, 19.35], [-4.12, 10.31, 21.33], [-2.06, 8.25, 21.55], [-4.12, 10.31, 24.08], [-2.06, 8.25, 24.3], [-2.12, 8.19, 26.27], [-4.19, 8.16, 27.06], [-2.14, 10.24, 26.98], [-4.22, 10.25, 27.74], [-4.39, 10.29, 29.69], [-2.16, 8.07, 29.73], [0.0, 2.06, 7.25], [-10.31, 12.36, 7.6], [-10.31, 12.37, 9.56], [-8.25, 16.49, 10.28], [-10.31, 14.43, 10.29], [0.0, 2.06, 11.0], [-0.0, 2.06, 12.97], [-10.31, 12.37, 13.19], [-0.0, 2.06, 15.72], [-10.31, 12.37, 15.94], [-10.31, 12.37, 17.92], [0.0, 0.0, 18.64], [2.06, 2.06, 18.64], [-0.0, 2.06, 19.35], [-0.0, 2.06, 21.33], [-10.31, 12.37, 21.55], [-0.0, 2.06, 24.08], [-10.31, 12.37, 24.3], [-10.25, 12.42, 26.28], [0.07, 0.08, 27.02], [-10.23, 14.5, 27.03], [0.07, 2.16, 27.71], [0.05, 2.3, 29.72], [-10.2, 12.47, 30.2], [0.0, 6.18, 7.25], [2.05, 4.12, 7.6], [2.06, 4.12, 9.56], [0.0, 4.12, 10.28], [2.06, 6.18, 10.29], [0.0, 6.18, 11.0], [-0.0, 6.18, 12.97], [2.06, 4.12, 13.19], [-0.0, 6.18, 15.72], [2.06, 4.12, 15.94], [2.06, 4.12, 17.92], [-0.0, 4.12, 18.64], [2.06, 6.18, 18.64], [-0.0, 6.18, 19.35], [-0.0, 6.18, 21.33], [2.06, 4.12, 21.55], [-0.0, 6.18, 24.08], [2.06, 4.12, 24.3], [2.1, 4.16, 26.25], [0.01, 4.11, 26.84], [-2.04, 2.06, 27.08], [-0.05, 6.08, 27.72], [0.02, 5.94, 29.66], [2.24, 4.34, 29.67], [0.89, 3.81, 43.15], [-2.34, 3.04, 42.21], [2.1, 5.01, 41.5], [-0.76, 4.63, 41.56], [-0.43, 2.48, 40.49], [0.37, 5.75, 39.69], [2.52, 5.44, 38.72], [-1.2, 4.18, 38.75], [0.95, 3.86, 37.82], [-2.41, 2.99, 37.05], [2.0, 4.98, 35.95], [-0.77, 4.53, 35.9], [-0.52, 2.36, 35.22], [0.46, 5.83, 34.2], [-1.3, 4.01, 33.46], [-1.28, 1.67, 33.09], [-0.01, 5.33, 31.95], [0.09, 2.74, 31.43], [-1.58, 6.28, 43.15], [-4.81, 5.52, 42.21], [-0.38, 7.48, 41.5], [-3.23, 7.1, 41.56], [-2.91, 4.95, 40.49], [-2.11, 8.23, 39.69], [0.05, 7.91, 38.72], [-3.68, 6.66, 38.75], [-1.52, 6.33, 37.82], [-4.88, 5.46, 37.05], [-0.42, 7.4, 35.9], [-3.31, 7.06, 36.02], [-2.93, 4.87, 35.37], [-2.03, 8.34, 34.37], [-3.93, 6.59, 33.86], [-3.7, 4.37, 33.19], [-3.35, 8.17, 32.36], [-2.12, 6.14, 32.22], [-4.05, 8.75, 43.15], [-7.29, 7.99, 42.21], [-2.85, 9.95, 41.5], [-5.71, 9.58, 41.56], [-5.38, 7.43, 40.49], [-4.58, 10.7, 39.69], [-2.42, 10.38, 38.72], [-6.15, 9.13, 38.75], [-4.0, 8.8, 37.82], [-7.35, 7.94, 37.05], [-2.98, 9.93, 35.96], [-5.81, 9.55, 35.93], [-5.57, 7.39, 35.36], [-4.55, 10.74, 34.16], [-6.24, 8.89, 33.34], [-6.19, 6.38, 33.2], [-5.01, 10.29, 31.9], [-4.43, 6.09, 31.44], [-6.53, 11.23, 43.15], [-9.76, 10.47, 42.21], [-5.33, 12.43, 41.5], [-8.18, 12.05, 41.56], [-7.85, 9.9, 40.49], [-7.05, 13.17, 39.69], [-4.9, 12.86, 38.72], [-8.62, 11.6, 38.75], [-6.47, 11.28, 37.82], [-9.83, 10.41, 37.05], [-5.34, 12.32, 35.94], [-8.21, 11.94, 35.91], [-7.94, 9.78, 35.17], [-6.89, 13.29, 34.46], [-8.88, 11.42, 33.42], [-8.62, 9.04, 33.07], [-7.17, 12.6, 32.29], [-7.52, 10.42, 31.44], [-9.0, 13.7, 43.15], [0.13, 0.57, 42.21], [-7.8, 14.9, 41.5], [1.72, 2.16, 41.56], [-10.33, 12.38, 40.49], [2.84, 3.28, 39.69], [-7.37, 15.33, 38.72], [1.27, 1.71, 38.75], [-8.94, 13.75, 37.82], [0.07, 0.52, 37.05], [-7.87, 14.83, 36.02], [1.64, 2.1, 35.93], [-10.39, 12.29, 35.33], [2.95, 3.42, 34.44], [1.12, 1.44, 33.44], [-11.3, 11.39, 33.29], [2.26, 3.15, 32.27], [-8.23, 14.46, 31.42]], "relaxed_positions_A": [[-8.24, 10.3, 7.25], [-6.19, 8.24, 7.6], [-6.18, 8.24, 9.56], [-4.12, 12.37, 10.28], [-6.18, 10.3, 10.29], [-8.24, 10.31, 11.0], [-8.25, 10.31, 12.97], [-6.18, 8.25, 13.19], [-8.25, 10.31, 15.72], [-6.18, 8.25, 15.94], [-6.18, 8.25, 17.92], [-8.25, 8.25, 18.64], [-6.18, 10.31, 18.64], [-8.25, 10.31, 19.35], [-8.25, 10.31, 21.33], [-6.18, 8.25, 21.55], [-8.25, 10.31, 24.08], [-6.18, 8.25, 24.3], [-6.21, 8.22, 26.27], [-8.24, 8.28, 27.06], [-6.19, 10.33, 26.87], [-8.16, 10.37, 27.73], [-8.03, 10.38, 29.72], [-6.31, 8.04, 29.97], [-8.24, 14.43, 7.25], [-6.19, 12.36, 7.6], [-6.18, 12.37, 9.56], [-8.25, 12.37, 10.28], [-6.18, 14.43, 10.29], [-8.24, 14.43, 11.0], [-8.25, 14.43, 12.97], [-6.18, 12.37, 13.19], [-8.25, 14.43, 15.72], [-6.18, 12.37, 15.94], [-6.18, 12.37, 17.92], [-8.25, 12.37, 18.64], [-10.31, 10.31, 18.64], [-8.25, 14.43, 19.35], [-8.25, 14.43, 21.33], [-6.18, 12.37, 21.55], [-8.25, 14.43, 24.08], [-6.18, 12.37, 24.3], [-6.15, 12.41, 26.26], [-8.2, 12.42, 26.99], [-10.26, 10.35, 27.03], [-8.19, 14.47, 27.74], [-8.16, 14.52, 29.73], [-5.93, 12.5, 29.74], [-4.12, 6.18, 7.25], [-2.07, 4.12, 7.6], [-2.06, 4.12, 9.56], [0.0, 8.24, 10.28], [-2.06, 6.18, 10.29], [-4.12, 6.18, 11.0], [-4.12, 6.18, 12.97], [-2.06, 4.12, 13.19], [-4.12, 6.18, 15.72], [-2.06, 4.12, 15.94], [-2.06, 4.12, 17.92], [0.0, 8.25, 18.64], [-2.06, 6.18, 18.64], [-4.12, 6.18, 19.35], [-4.12, 6.18, 21.33], [-2.06, 4.12, 21.55], [-4.12, 6.18, 24.08], [-2.06, 4.12, 24.3], [-2.09, 4.09, 26.27], [-0.04, 8.2, 26.98], [-2.13, 6.13, 27.03], [-4.21, 6.12, 27.69], [-4.34, 6.03, 29.7], [-2.34, 3.97, 29.92], [-4.12, 10.3, 7.25], [-2.07, 8.24, 7.6], [-2.06, 8.24, 9.56], [-4.12, 8.24, 10.28], [-2.06, 10.3, 10.29], [-4.12, 10.31, 11.0], [-4.12, 10.31, 12.97], [-2.06, 8.25, 13.19], [-4.12, 10.31, 15.72], [-2.06, 8.25, 15.94], [-2.06, 8.25, 17.92], [-4.12, 8.25, 18.64], [-6.18, 6.18, 18.64], [-4.12, 10.31, 19.35], [-4.12, 10.31, 21.33], [-2.06, 8.25, 21.55], [-4.12, 10.31, 24.08], [-2.06, 8.25, 24.3], [-2.1, 8.2, 26.26], [-4.17, 8.18, 27.01], [-2.1, 10.26, 26.95], [-4.19, 10.27, 27.71], [-4.33, 10.29, 29.64], [-2.15, 8.12, 29.73], [0.0, 2.06, 7.25], [-10.31, 12.36, 7.6], [-10.31, 12.37, 9.56], [-8.25, 16.49, 10.28], [-10.31, 14.43, 10.29], [0.0, 2.06, 11.0], [0.0, 2.06, 12.97], [-10.31, 12.37, 13.19], [0.0, 2.06, 15.72], [-10.31, 12.37, 15.94], [-10.31, 12.37, 17.92], [0.0, 0.0, 18.64], [2.06, 2.06, 18.64], [0.0, 2.06, 19.35], [0.0, 2.06, 21.33], [-10.31, 12.37, 21.55], [0.0, 2.06, 24.08], [-10.31, 12.37, 24.3], [-10.27, 12.4, 26.29], [0.05, 0.04, 27.02], [-10.25, 14.47, 27.0], [0.06, 2.13, 27.72], [0.04, 2.27, 29.71], [-10.26, 12.39, 30.26], [0.0, 6.18, 7.25], [2.05, 4.12, 7.6], [2.06, 4.12, 9.56], [0.0, 4.12, 10.28], [2.06, 6.18, 10.29], [0.0, 6.18, 11.0], [0.0, 6.18, 12.97], [2.06, 4.12, 13.19], [0.0, 6.18, 15.72], [2.06, 4.12, 15.94], [2.06, 4.12, 17.92], [0.0, 4.12, 18.64], [2.06, 6.18, 18.64], [0.0, 6.18, 19.35], [0.0, 6.18, 21.33], [2.06, 4.12, 21.55], [0.0, 6.18, 24.08], [2.06, 4.12, 24.3], [2.1, 4.15, 26.26], [0.02, 4.1, 26.86], [-2.04, 2.06, 27.04], [-0.04, 6.1, 27.7], [0.03, 5.96, 29.63], [2.21, 4.34, 29.71], [0.91, 3.84, 43.18], [-2.33, 3.08, 42.24], [2.11, 5.04, 41.53], [-0.75, 4.66, 41.59], [-0.42, 2.51, 40.52], [0.38, 5.78, 39.72], [2.54, 5.47, 38.75], [-1.19, 4.21, 38.77], [0.96, 3.89, 37.85], [-2.39, 3.02, 37.08], [1.99, 5.02, 35.97], [-0.78, 4.55, 35.9], [-0.52, 2.38, 35.24], [0.47, 5.85, 34.18], [-1.29, 4.01, 33.47], [-1.3, 1.67, 33.12], [-0.03, 5.32, 31.93], [0.05, 2.75, 31.43], [-1.57, 6.31, 43.18], [-4.8, 5.55, 42.24], [-0.37, 7.51, 41.53], [-3.22, 7.14, 41.59], [-2.89, 4.99, 40.52], [-2.09, 8.26, 39.72], [0.06, 7.94, 38.75], [-3.66, 6.69, 38.77], [-1.51, 6.36, 37.85], [-4.87, 5.49, 37.08], [-0.4, 7.39, 35.9], [-3.33, 7.08, 36.03], [-2.94, 4.89, 35.38], [-2.03, 8.36, 34.42], [-3.95, 6.59, 33.86], [-3.64, 4.38, 33.17], [-3.31, 8.13, 32.34], [-2.09, 6.15, 32.28], [-4.04, 8.78, 43.18], [-7.27, 8.02, 42.24], [-2.84, 9.98, 41.53], [-5.69, 9.61, 41.59], [-5.37, 7.46, 40.52], [-4.57, 10.73, 39.72], [-2.41, 10.42, 38.75], [-6.14, 9.16, 38.77], [-3.98, 8.84, 37.85], [-7.34, 7.97, 37.08], [-3.0, 9.96, 36.0], [-5.8, 9.55, 35.92], [-5.58, 7.39, 35.34], [-4.57, 10.75, 34.15], [-6.27, 8.89, 33.36], [-6.24, 6.35, 33.21], [-5.01, 10.25, 31.92], [-4.46, 6.12, 31.47], [-6.51, 11.26, 43.18], [-9.75, 10.5, 42.24], [-5.31, 12.46, 41.53], [-8.17, 12.08, 41.59], [-7.84, 9.93, 40.52], [-7.04, 13.2, 39.72], [-4.88, 12.89, 38.75], [-8.61, 11.64, 38.77], [-6.46, 11.31, 37.85], [-9.81, 10.44, 37.08], [-5.32, 12.32, 35.96], [-8.23, 11.98, 35.89], [-7.93, 9.81, 35.21], [-6.85, 13.33, 34.47], [-8.9, 11.43, 33.43], [-8.66, 9.05, 33.11], [-7.17, 12.56, 32.31], [-7.53, 10.38, 31.45], [-8.99, 13.73, 43.18], [0.15, 0.6, 42.24], [-7.79, 14.93, 41.53], [1.73, 2.19, 41.59], [-10.31, 12.41, 40.52], [2.86, 3.31, 39.72], [-7.36, 15.36, 38.75], [1.28, 1.74, 38.77], [-8.93, 13.78, 37.85], [0.08, 0.55, 37.08], [-7.86, 14.86, 36.04], [1.65, 2.11, 35.89], [-10.39, 12.31, 35.32], [2.99, 3.48, 34.46], [1.1, 1.42, 33.44], [-11.31, 11.38, 33.31], [2.22, 3.16, 32.3], [-8.31, 14.39, 31.48]], "largest_force_eV_per_A": 0.056}, "notes_on_the_results": {"warnings": ["The Fermi level has reached r²SCAN's own conduction band, whose carriers hold it back, so the barriers are less sure. The edges are read just behind the relaxed atoms.", "The joined cell has rearranged, moving an atom of Si in Ir₄Si₅ by 2.2 Å, and another search could end elsewhere."]}, "run_times": ["structure search with the learned potential PET-MAD and D3 (234 atoms): 577 s on 16 vCPUs (AMD EPYC).", "r²SCAN+rVV10 potentials and edges of a bulk crystal in our DFT code (8 atoms): 6 s on 16 vCPUs (AMD EPYC).", "HSE06 band edges of a bulk crystal in our DFT code (8 atoms): 8 s on 16 vCPUs (Intel Xeon).", "r²SCAN+rVV10 relaxation of a slab in our DFT code, 2 runs (234 atoms): 4,686 to 6,607 s each on 60 vCPUs (Intel Xeon).", "r²SCAN+rVV10 single point of a slab in our DFT code, 2 runs (234 atoms): 2,524 to 5,053 s each on 60 vCPUs (Intel Xeon).", "r²SCAN+rVV10 relaxation of a slab in our DFT code, 9 runs (90 to 234 atoms): 353 to 4,610 s each on 16 vCPUs (Intel Xeon).", "r²SCAN+rVV10 single point of a slab in our DFT code, 4 runs (90 to 144 atoms): 104 to 284 s each on 16 vCPUs (Intel Xeon).", "r²SCAN+rVV10 single point of a slab in our DFT code (234 atoms): 453 s on 60 vCPUs (Intel Xeon).", "r²SCAN+rVV10 relaxation of a slab in our DFT code (234 atoms): 4,339 s on 60 vCPUs (Intel Xeon).", "r²SCAN+rVV10 relaxation of a slab in our DFT code, with no result as it stopped with an error, 6 runs: 750 to 2,618 s each on 16 vCPUs (Intel Xeon)."]}